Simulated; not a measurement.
{"series": "Selective deposition: Ru(cymene)(chd) [(1,3-cyclohexadiene)(p-cymene)ruthenium] on a layer of each inhibitor on bare Ru(0001)", "what_changes": "the inhibitor", "about": "These values are gathered from the members' own records, and the series may have further members that aren't given here. A pair of members is compared in the methods that have both. The methods disagree on it if two put it in opposite orders, each by more than any stated margin, and it's otherwise too close to tell if one is within that margin. Signs are counted likewise. A percentage is null where the mean size is within the margin. Agreement between methods doesn't show that they're right.", "quantities": [{"quantity": "the whole precursor's adsorption energy on the full layer, in eV", "methods_and_checks": ["Plane-wave PAW DFT on slabs in the DFT code. Learned potentials proposed the structures, r²SCAN+rVV10 converged them, and any other method is a single point on those. Energies have no zero-point terms. Each member has the fastest of its searched reactions, by transition-state theory at 250 °C and 10 Pa, so the sort can change along the series. A product can fall back until its by-product leaves, or until a further step uses it up, which is assumed to take a second. An H atom that splits off an arriving molecule on a metal is assumed not to return. The layer is one packing in a small periodic cell, on an ideal slab, and a missing molecule repeats in every cell. A real layer has a range of gaps, and boundaries and dirt, and can spread aside to make room. A co-reactant can also change it, as by hydrolysing a silane's remaining ligands. So these numbers don't say whether a real film grows. No barrier in a layer has been checked against a measurement. Forty cases on layers were searched again, from another seed and with twice the effort. In r²SCAN+rVV10, 76 bound states moved by 0.06 eV on average (5% of the binding), and three were lower by 0.2 to 0.9 eV. 126 reactions' tops moved by 0.15 eV (13% of their mean distance from the gas's level): 12 were lower by 0.2 to 1.3 eV, and 14 higher by 0.2 to 1.0. So the fastest rate at 250 °C moved over a hundredfold on 17 of 75 faces. Both searches share their potentials and their rules for sites, and can miss the same path. These are calculated steps on ideal slabs, and no forecast of whether or where a film grows, even where the methods agree. A rule that we built on such steps called 22 of 50 published cases of selective deposition rightly (44%), where always saying “no selectivity” gets 25."], "members": [{"member": "AcOH [acetic acid]", "r²SCAN+rVV10": -0.58, "rev-vdW-DF2": -0.48, "optB88-vdW": -0.74}, {"member": "Hacac [acetylacetone (enol)]", "r²SCAN+rVV10": -1.05, "rev-vdW-DF2": -0.89, "optB88-vdW": -1.23}, {"member": "SiMe₂(NMe₂)₂ [bis(dimethylamino)dimethylsilane]", "r²SCAN+rVV10": -0.78, "rev-vdW-DF2": -0.64, "optB88-vdW": -0.96}, {"member": "SiMe₃(NMe₂) [(dimethylamino)trimethylsilane]", "r²SCAN+rVV10": -0.58, "rev-vdW-DF2": -0.51, "optB88-vdW": -0.76}, {"member": "aniline", "r²SCAN+rVV10": -1.2, "rev-vdW-DF2": -0.99, "optB88-vdW": -1.31}]}, {"quantity": "the energy of the fastest reaction's top on the full layer, from the reactants, in eV", "methods_and_checks": ["Plane-wave PAW DFT on slabs in the DFT code. Learned potentials proposed the structures, r²SCAN+rVV10 converged them, and any other method is a single point on those. Energies have no zero-point terms. Each member has the fastest of its searched reactions, by transition-state theory at 250 °C and 10 Pa, so the sort can change along the series. A product can fall back until its by-product leaves, or until a further step uses it up, which is assumed to take a second. An H atom that splits off an arriving molecule on a metal is assumed not to return. The layer is one packing in a small periodic cell, on an ideal slab, and a missing molecule repeats in every cell. A real layer has a range of gaps, and boundaries and dirt, and can spread aside to make room. A co-reactant can also change it, as by hydrolysing a silane's remaining ligands. So these numbers don't say whether a real film grows. No barrier in a layer has been checked against a measurement. Forty cases on layers were searched again, from another seed and with twice the effort. In r²SCAN+rVV10, 76 bound states moved by 0.06 eV on average (5% of the binding), and three were lower by 0.2 to 0.9 eV. 126 reactions' tops moved by 0.15 eV (13% of their mean distance from the gas's level): 12 were lower by 0.2 to 1.3 eV, and 14 higher by 0.2 to 1.0. So the fastest rate at 250 °C moved over a hundredfold on 17 of 75 faces. Both searches share their potentials and their rules for sites, and can miss the same path. These are calculated steps on ideal slabs, and no forecast of whether or where a film grows, even where the methods agree. A rule that we built on such steps called 22 of 50 published cases of selective deposition rightly (44%), where always saying “no selectivity” gets 25."], "members": [{"member": "AcOH [acetic acid]", "note": "[C₂H₃O₂]* + Ru(cymene)(chd) → [C₂H₃O₂]Ru(cymene)* + chd, where the inhibitor's group is in square brackets. Its top is a constrained structure, and no saddle.", "rev-vdW-DF2": 2.86, "optB88-vdW": 2.31}, {"member": "Hacac [acetylacetone (enol)]", "note": "Ru(cymene)(chd) → C₁₆H₂₁Ru* + H*, by C–H scission, where the product has changes beyond this equation (1 C₁₀H₁₄ parted from the Ru). Somewhere on its path inhibitors have moved across the face, with no barrier calculated for that. Somewhere on its path other bonds changed too, or an inhibitor was pushed up.", "r²SCAN+rVV10": 1.04, "rev-vdW-DF2": 1.22, "optB88-vdW": 0.85}, {"member": "SiMe₂(NMe₂)₂ [bis(dimethylamino)dimethylsilane]", "note": "Ru(cymene)(chd) → C₁₆H₂₁Ru* + H*, by C–H scission. Somewhere on its path inhibitors have moved across the face, with no barrier calculated for that.", "r²SCAN+rVV10": 1.32, "rev-vdW-DF2": 1.64, "optB88-vdW": 1.35}, {"member": "aniline", "note": "Ru(cymene)(chd) → C₁₆H₂₁Ru* + H*, by C–H scission.", "r²SCAN+rVV10": -0.22, "rev-vdW-DF2": 0.0, "optB88-vdW": -0.22}]}, {"quantity": "the whole precursor's adsorption energy on the layer with one molecule missing, in eV", "methods_and_checks": ["Plane-wave PAW DFT on slabs in the DFT code. Learned potentials proposed the structures, r²SCAN+rVV10 converged them, and any other method is a single point on those. Energies have no zero-point terms. Each member has the fastest of its searched reactions, by transition-state theory at 250 °C and 10 Pa, so the sort can change along the series. A product can fall back until its by-product leaves, or until a further step uses it up, which is assumed to take a second. An H atom that splits off an arriving molecule on a metal is assumed not to return. The layer is one packing in a small periodic cell, on an ideal slab, and a missing molecule repeats in every cell. A real layer has a range of gaps, and boundaries and dirt, and can spread aside to make room. A co-reactant can also change it, as by hydrolysing a silane's remaining ligands. So these numbers don't say whether a real film grows. No barrier in a layer has been checked against a measurement. Forty cases on layers were searched again, from another seed and with twice the effort. In r²SCAN+rVV10, 76 bound states moved by 0.06 eV on average (5% of the binding), and three were lower by 0.2 to 0.9 eV. 126 reactions' tops moved by 0.15 eV (13% of their mean distance from the gas's level): 12 were lower by 0.2 to 1.3 eV, and 14 higher by 0.2 to 1.0. So the fastest rate at 250 °C moved over a hundredfold on 17 of 75 faces. Both searches share their potentials and their rules for sites, and can miss the same path. These are calculated steps on ideal slabs, and no forecast of whether or where a film grows, even where the methods agree. A rule that we built on such steps called 22 of 50 published cases of selective deposition rightly (44%), where always saying “no selectivity” gets 25."], "members": [{"member": "AcOH [acetic acid]", "r²SCAN+rVV10": -0.58, "rev-vdW-DF2": -0.48, "optB88-vdW": -0.73}, {"member": "Hacac [acetylacetone (enol)]", "r²SCAN+rVV10": -1.05, "rev-vdW-DF2": -0.87, "optB88-vdW": -1.19}, {"member": "SiMe₂(NMe₂)₂ [bis(dimethylamino)dimethylsilane]", "note": "It binds more strongly beyond a barrier to its entry.", "r²SCAN+rVV10": -1.44, "rev-vdW-DF2": -1.21, "optB88-vdW": -1.59}, {"member": "SiMe₃(NMe₂) [(dimethylamino)trimethylsilane]", "r²SCAN+rVV10": -2.11, "rev-vdW-DF2": -1.56, "optB88-vdW": -1.74}, {"member": "aniline", "r²SCAN+rVV10": -2.71, "rev-vdW-DF2": -2.13, "optB88-vdW": -2.13}]}, {"quantity": "the energy of the fastest reaction's top on the layer with one molecule missing, from the reactants, in eV", "methods_and_checks": ["Plane-wave PAW DFT on slabs in the DFT code. Learned potentials proposed the structures, r²SCAN+rVV10 converged them, and any other method is a single point on those. Energies have no zero-point terms. Each member has the fastest of its searched reactions, by transition-state theory at 250 °C and 10 Pa, so the sort can change along the series. A product can fall back until its by-product leaves, or until a further step uses it up, which is assumed to take a second. An H atom that splits off an arriving molecule on a metal is assumed not to return. The layer is one packing in a small periodic cell, on an ideal slab, and a missing molecule repeats in every cell. A real layer has a range of gaps, and boundaries and dirt, and can spread aside to make room. A co-reactant can also change it, as by hydrolysing a silane's remaining ligands. So these numbers don't say whether a real film grows. No barrier in a layer has been checked against a measurement. Forty cases on layers were searched again, from another seed and with twice the effort. In r²SCAN+rVV10, 76 bound states moved by 0.06 eV on average (5% of the binding), and three were lower by 0.2 to 0.9 eV. 126 reactions' tops moved by 0.15 eV (13% of their mean distance from the gas's level): 12 were lower by 0.2 to 1.3 eV, and 14 higher by 0.2 to 1.0. So the fastest rate at 250 °C moved over a hundredfold on 17 of 75 faces. Both searches share their potentials and their rules for sites, and can miss the same path. These are calculated steps on ideal slabs, and no forecast of whether or where a film grows, even where the methods agree. A rule that we built on such steps called 22 of 50 published cases of selective deposition rightly (44%), where always saying “no selectivity” gets 25."], "members": [{"member": "AcOH [acetic acid]", "note": "Ru(cymene)(chd) → C₁₆H₂₁Ru* + H*, by C–H scission.", "r²SCAN+rVV10": 0.99, "rev-vdW-DF2": 1.4, "optB88-vdW": 1.17}, {"member": "Hacac [acetylacetone (enol)]", "note": "Ru(cymene)(chd) → C₁₆H₂₁Ru* + H*, by C–H scission. Somewhere on its path other bonds changed too, or an inhibitor was pushed up.", "r²SCAN+rVV10": -0.18, "rev-vdW-DF2": 0.16, "optB88-vdW": 0.0}, {"member": "SiMe₂(NMe₂)₂ [bis(dimethylamino)dimethylsilane]", "note": "Ru(cymene)(chd) → C₁₆H₂₁Ru* + H*, by C–H scission. Its top is a constrained structure, and no saddle.", "r²SCAN+rVV10": -0.37, "rev-vdW-DF2": -0.01, "optB88-vdW": -0.18}, {"member": "SiMe₃(NMe₂) [(dimethylamino)trimethylsilane]", "note": "Ru(cymene)(chd) → Ru(cymene)* + chd*.", "rev-vdW-DF2": -0.23, "optB88-vdW": -0.64}, {"member": "aniline", "note": "Ru(cymene)(chd) → C₁₆H₂₁Ru* + H*, by C–H scission.", "r²SCAN+rVV10": -2.28, "rev-vdW-DF2": -1.77, "optB88-vdW": -1.74}]}]}